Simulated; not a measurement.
{"material": "I4/mcm CuAl₂(101) on I-42d CuBSe₂(110)", "family": "metals on semiconductors and insulators", "design": {"substrate": "CuBSe2", "film": "CuAl2", "fit": 1}, "method": "One abrupt interface between two stoichiometric slabs in vacuum, at 0 K, with the film strained to the substrate. Indices are on the axes of each space group's standard setting. Each crystal was relaxed beforehand in r²SCAN+rVV10 in VASP. The learned potential PET-MAD ranked its faces and endings, and with D3 chose the arrangement, and but for magnetic metals and some other magnets set the film's thinning and inner displacements and each slab's far face, which DFT holds as they are. r²SCAN+rVV10 in our DFT code (PAW, 480 eV, dipole correction) relaxed up to 6 Å on each side of the interface, and the same atoms of each slab alone, for up to three pairs of endings. The values are those of the pair with the highest work of separation less the cost of its two cuts, which is the potential's less what the bare slabs gain in DFT. Band edges are those of the unstrained bulk crystals in HSE06, plus any spin–orbit shift from r²SCAN in VASP, lined up by the atoms' potentials in each slab's middle, and followed to the interface along any field there.", "check_against_measurements": {"summary": "The barriers were compared with published measurements on 249 pairs, whatever face was measured and with a pair's two barriers related by its measured gap, and were 0.45 eV off for electrons and 0.53 for holes (root mean square), with the largest misses on wide gaps. Their differences between two substrates under one metal beat predicting none, though for electrons only narrowly without the gaps of over 5 eV, but those between two metals on one substrate didn't: they were 0.44 eV off against 0.38, though 70% of those measured at 0.2 eV or more had the right sign. The works were compared with those of 62 pairs, mostly from liquid drops on ceramics or glass and then raised by 28% (the median by which the solid metals' calculated surface energies exceed their liquids' measured surface tensions), and were 0.76 J/m² too high on average, most of all on nitrides, SiC and diamond, and their differences were worse than predicting none (1.04 against 0.54 J/m²). The dipole is unchecked. Where two metals' barriers were calculated to differ by 0.65 eV or more, the measured difference was typically a third of that, so a ranking of metals is the calculation's, and may not hold in real contacts. The 25 electron barriers that were calculated at 0.6 eV or less, with 1.5 eV or more for holes, were 0.5 eV too low on average. About a fifth of the library was added after this comparison: most of its magnets, ordered alloys and semimetals, every crystal of over 24 atoms, and those with Pr, Nd or a noble gas. Eleven electron barriers with those metals, seven of them Cr's, were then 0.77 eV off, or 0.43 without Cr on BN, which was 2.2 eV too low. Three more were stopped unfinished.", "properties": {"electron barrier": {"bar": "missed, with an error in a change of substrate of 0.63 eV, against a bar of 0.40 and 1.31 for predicting no change", "least_change_taken_as_resolved": "0.65 eV"}, "hole barrier": {"bar": "missed, with an error in a change of substrate of 0.80 eV, against a bar of 0.40 and 1.71 for predicting no change", "least_change_taken_as_resolved": "0.8 eV"}}, "failed": {"a barrier's change between two metals on one substrate": "an error of 0.44 eV, against a bar of 0.40 and 0.38 for predicting no change", "work of separation": "an error in a change of 1.04 J/m², against a bar of 0.45 and 0.54 for predicting no change"}}, "known_limit": "Against measurements of liquid metals on crystals with a gap, this method's works of separation did worse than predicting no change. They are those of ideal, clean faces, and can be many times the measured ones, above all on diamond, SiC and nitrides. Our DFT code often warns that a k-mesh, which is shifted off Γ, lacks the crystal's symmetry. For 107 bulk crystals with that warning, the HSE06 gaps were within 0.1 eV of VASP's. Its effect on the slabs is untested.", "warnings": ["Nothing tests how far the two crystals would react in time, or whether this interface could be grown. Other faces, endings or oxygen contents can give very different values."], "substrate": {"formula": "CuBSe2", "space_group": "I-42d", "lattice_lengths_A": [5.273, 5.273, 9.643], "face": "(110)", "cells_in_the_ending": 1, "outer_planes_before_relaxing": "CuBSe, Se at 0.3 Å, CuBSe at 2.0 Å, Se at 2.2 Å", "on_the_relaxed_bare_face": "each element's outermost atom lies at a depth of 0.0 Å for Se, 0.9 Å for Cu and 1.1 Å for B", "hse06_gap_eV": 2.34, "r2scan_rvv10_gap_without_spin_orbit_coupling_eV": 1.66, "spin_orbit_coupling_included": true, "bare_ionisation_energy_eV": 5.45, "bare_electron_affinity_eV": 3.1}, "film": {"formula": "CuAl2", "space_group": "I4/mcm", "lattice_lengths_A": [5.99, 5.99, 4.791], "face": "(101)", "cells_in_the_ending": 1, "outer_planes_before_relaxing": "Al, Cu at 0.3 Å, Al at 0.7 Å, Al at 1.9 Å", "on_the_relaxed_bare_face": "each element's outermost atom lies at a depth of 0.0 Å for Al and 0.3 Å for Cu", "note": "The lattice lengths are the unstrained crystal's, and the bare levels the strained film's.", "bare_work_function_eV": 4.6}, "fit": "3 cells of CuAl₂(101) on 2 of CuBSe₂(110), with [010] along [1-11], in 71.9 Å² and 143 atoms; the film is strained by +2.5% and +1.8% in the plane and −2.1% along its normal", "values": {"electron_barrier_eV": 1.34, "hole_barrier_eV": 1.01, "work_of_separation_J_per_m2": 1.0, "shortest_distance_across_A": 2.05, "interface_dipole_eV": 0.16}, "standard_errors": {}, "definitions": {"electron_barrier_eV": "The substrate's conduction edge less the Fermi level.", "hole_barrier_eV": "The Fermi level less the substrate's valence edge.", "work_of_separation_J_per_m2": "The energy to part the interface into two relaxed slabs, with the film still strained.", "shortest_distance_across_A": "The shortest distance between an atom of the substrate and one of the film.", "interface_dipole_eV": "How far joining raises the film's levels against the substrate's, from where a common vacuum level puts them."}, "search": ["the learned potential PET-MAD, with D3's dispersion, relaxed 32 placings, and has a work of separation of 1.12 J/m² for this one", "CuBSe₂ ends, before relaxing and in one cell of its face, in CuBSe, Se at 0.3 Å, CuBSe at 2.0 Å, Se at 2.2 Å", "CuAl₂ ends, before relaxing and in one cell of its face, in Al, Cu at 0.3 Å, Al at 0.7 Å, Al at 1.9 Å"], "other_endings": [], "bonding": "shortest distance across 2.05 Å (Cu–B, the film's atom first); contacts within 1.17 times their covalent radii and 0.7 Å of both atoms' shortest: Cu–B 1.4 per nm² at 2.05 Å, Al–B 1.4 per nm² at 2.23 Å, Cu–Cu 2.8 per nm² at 2.39–2.41 Å, Al–Se 5.6 per nm² at 2.41–2.68 Å, Cu–Se 2.8 per nm² at 2.47–2.74 Å, Al–Cu 4.2 per nm² at 2.54–2.60 Å", "structure": {"cell_A": [[6.095, 0.0, 0.0], [3.029, 11.799, 0.0], [0.0, 0.0, 44.8]], "symbols": "Se Cu B Se Se Cu B Se Se Cu B Se Se Cu B Se Se Cu B Se Se Cu B Se Se Cu B Se Se Cu B Se Se Cu B Se Se Cu B Se Se Cu B Se Se Cu B Se Se Cu B Se Se Cu B Se Se Cu B Se Se Cu B Se Se Cu B Se Se Cu B Se Se Cu B Se Se Cu B Se Al Cu Al Al Cu Al Al Cu Al Al Cu Al Al Cu Al Al Cu Al Al Cu Al Al Cu Al Al Cu Al Al Cu Al Al Cu Al Al Cu Al Al Cu Al Al Cu Al Al Cu Al Al Cu Al Al Cu Al Al Cu Al Al Cu Al Al Cu Al Al Cu Al", "substrate_atoms": 80, "positions_from_the_learned_potential_A": [[5.23, 0.95, 7.12], [6.46, 11.61, 8.05], [5.56, 2.56, 8.12], [1.32, 3.39, 7.78], [4.34, 3.62, 9.32], [5.97, 0.22, 9.29], [2.36, 2.94, 9.5], [2.18, 0.87, 9.7], [1.47, 3.82, 11.2], [5.36, 2.96, 11.38], [6.07, 11.79, 11.38], [5.03, 0.61, 11.51], [1.99, 0.6, 13.06], [2.28, 2.95, 13.23], [6.1, 0.0, 13.23], [4.48, 3.82, 13.4], [5.25, 0.87, 14.92], [3.05, 0.0, 15.09], [5.33, 2.95, 15.09], [1.22, 3.55, 15.26], [4.27, 3.55, 16.78], [6.1, 0.0, 16.96], [2.28, 2.95, 16.96], [2.2, 0.87, 17.13], [1.43, 3.82, 18.65], [5.33, 2.95, 18.82], [3.05, 0.0, 18.82], [5.04, 0.6, 18.99], [1.97, 0.62, 20.48], [2.27, 2.96, 20.7], [3.03, 11.78, 20.68], [4.47, 3.81, 20.84], [5.26, 0.86, 22.4], [6.12, 11.74, 22.41], [5.36, 2.95, 22.5], [1.22, 3.58, 22.76], [4.26, 3.46, 24.18], [5.83, 0.12, 24.69], [2.21, 2.79, 24.41], [2.08, 0.76, 24.37], [3.7, 6.85, 7.12], [1.89, 5.71, 8.05], [4.03, 8.46, 8.12], [5.88, 9.29, 7.78], [2.8, 9.52, 9.32], [4.43, 6.12, 9.29], [6.92, 8.84, 9.5], [6.74, 6.77, 9.7], [6.03, 9.72, 11.2], [3.83, 8.86, 11.38], [7.6, 5.89, 11.38], [3.5, 6.51, 11.51], [6.55, 6.5, 13.06], [6.84, 8.85, 13.23], [4.56, 5.9, 13.23], [2.95, 9.72, 13.4], [3.71, 6.77, 14.92], [7.61, 5.9, 15.09], [3.8, 8.85, 15.09], [5.78, 9.45, 15.26], [2.74, 9.45, 16.78], [4.56, 5.9, 16.96], [6.84, 8.85, 16.96], [6.76, 6.77, 17.13], [6.0, 9.72, 18.65], [3.8, 8.85, 18.82], [7.61, 5.9, 18.82], [3.5, 6.5, 18.99], [6.54, 6.5, 20.52], [6.82, 8.85, 20.7], [4.57, 5.89, 20.68], [2.93, 9.71, 20.85], [3.72, 6.78, 22.38], [7.61, 5.92, 22.56], [3.8, 8.86, 22.52], [5.75, 9.45, 22.74], [2.67, 9.43, 24.22], [3.87, 5.81, 24.58], [6.73, 8.78, 24.44], [6.84, 6.76, 24.65], [6.61, 6.96, 37.68], [8.19, 8.81, 37.47], [3.15, 6.46, 37.06], [7.22, 4.91, 35.97], [8.24, 10.47, 35.61], [7.23, 8.13, 35.22], [3.12, 6.58, 34.13], [2.13, 4.19, 33.77], [3.11, 9.68, 33.43], [7.25, 8.16, 32.32], [2.13, 5.77, 31.96], [4.2, 7.31, 31.6], [3.11, 9.71, 30.43], [2.12, 7.37, 30.13], [3.17, 5.02, 29.81], [4.22, 7.4, 28.61], [8.23, 8.84, 28.17], [7.14, 6.58, 28.01], [3.04, 5.02, 26.93], [8.3, 10.61, 26.6], [2.85, 7.63, 26.06], [3.56, 3.02, 37.68], [5.15, 4.88, 37.47], [6.21, 2.52, 37.06], [4.18, 0.98, 35.97], [5.2, 6.54, 35.61], [4.19, 4.2, 35.22], [6.17, 2.65, 34.13], [5.18, 0.26, 33.77], [6.17, 5.75, 33.43], [4.21, 4.23, 32.32], [5.19, 1.83, 31.96], [1.15, 3.38, 31.6], [6.16, 5.78, 30.51], [5.17, 3.4, 30.13], [6.18, 1.0, 29.81], [1.2, 3.49, 28.76], [5.19, 4.99, 28.29], [4.01, 2.65, 28.02], [6.08, 1.11, 27.03], [5.15, 6.59, 26.44], [5.77, 3.76, 26.24], [3.55, 10.89, 37.68], [2.11, 0.95, 37.47], [6.19, 10.39, 37.06], [4.17, 8.85, 35.97], [2.16, 2.61, 35.61], [1.15, 0.27, 35.22], [6.16, 10.52, 34.13], [5.17, 8.12, 33.77], [3.13, 1.81, 33.43], [1.16, 0.29, 32.32], [5.18, 9.7, 31.96], [7.24, 11.24, 31.6], [3.1, 1.83, 30.52], [5.16, 11.26, 30.13], [6.16, 8.86, 29.77], [7.24, 11.22, 28.75], [2.12, 1.08, 28.29], [4.32, 10.41, 27.92], [6.18, 9.06, 26.58], [1.9, 2.82, 26.46], [3.48, 0.42, 26.32]], "relaxed_positions_A": [[5.23, 0.95, 7.12], [6.46, 11.61, 8.05], [5.56, 2.56, 8.12], [1.32, 3.39, 7.78], [4.34, 3.62, 9.32], [5.97, 0.22, 9.29], [2.36, 2.94, 9.5], [2.18, 0.87, 9.7], [1.47, 3.82, 11.2], [5.36, 2.96, 11.38], [6.07, 11.79, 11.38], [5.03, 0.61, 11.51], [1.99, 0.6, 13.06], [2.28, 2.95, 13.23], [6.1, 0.0, 13.23], [4.48, 3.82, 13.4], [5.25, 0.87, 14.92], [3.05, 0.0, 15.09], [5.33, 2.95, 15.09], [1.22, 3.55, 15.26], [4.27, 3.55, 16.78], [6.1, 0.0, 16.96], [2.28, 2.95, 16.96], [2.2, 0.87, 17.13], [1.43, 3.82, 18.65], [5.33, 2.95, 18.82], [3.05, 0.0, 18.82], [5.04, 0.6, 18.99], [1.98, 0.62, 20.48], [2.26, 2.97, 20.71], [3.03, 11.78, 20.69], [4.48, 3.81, 20.84], [5.26, 0.85, 22.39], [6.12, 11.73, 22.4], [5.37, 2.94, 22.51], [1.22, 3.57, 22.76], [4.23, 3.45, 24.17], [5.85, 0.09, 24.7], [2.21, 2.78, 24.44], [2.08, 0.74, 24.36], [3.7, 6.85, 7.12], [1.89, 5.71, 8.05], [4.03, 8.46, 8.12], [5.88, 9.29, 7.78], [2.8, 9.52, 9.32], [4.43, 6.12, 9.29], [6.92, 8.84, 9.5], [6.74, 6.77, 9.7], [6.03, 9.72, 11.2], [3.83, 8.86, 11.38], [7.6, 5.89, 11.38], [3.5, 6.51, 11.51], [6.55, 6.5, 13.06], [6.84, 8.85, 13.23], [4.56, 5.9, 13.23], [2.95, 9.72, 13.4], [3.71, 6.77, 14.92], [7.61, 5.9, 15.09], [3.8, 8.85, 15.09], [5.78, 9.45, 15.26], [2.74, 9.45, 16.78], [4.56, 5.9, 16.96], [6.84, 8.85, 16.96], [6.76, 6.77, 17.13], [6.0, 9.72, 18.65], [3.8, 8.85, 18.82], [7.61, 5.9, 18.82], [3.5, 6.5, 18.99], [6.56, 6.5, 20.52], [6.83, 8.85, 20.7], [4.57, 5.88, 20.68], [2.95, 9.71, 20.85], [3.74, 6.78, 22.38], [7.63, 5.9, 22.56], [3.83, 8.86, 22.53], [5.78, 9.43, 22.74], [2.7, 9.42, 24.22], [3.82, 5.8, 24.58], [6.75, 8.78, 24.46], [6.89, 6.75, 24.67], [6.55, 7.0, 37.73], [8.14, 8.86, 37.53], [3.1, 6.5, 37.12], [7.17, 4.96, 36.03], [8.19, 10.51, 35.67], [7.18, 8.17, 35.28], [3.07, 6.63, 34.19], [2.08, 4.23, 33.83], [3.06, 9.72, 33.49], [7.2, 8.2, 32.37], [2.08, 5.81, 32.02], [4.14, 7.35, 31.66], [3.08, 9.73, 30.48], [2.08, 7.4, 30.18], [3.11, 5.05, 29.85], [4.22, 7.42, 28.59], [8.22, 8.85, 28.21], [7.2, 6.53, 28.01], [3.07, 5.02, 26.94], [8.27, 10.61, 26.63], [2.9, 7.63, 26.08], [3.51, 3.06, 37.73], [5.1, 4.92, 37.53], [6.15, 2.57, 37.12], [4.13, 1.02, 36.03], [5.15, 6.58, 35.67], [4.14, 4.24, 35.28], [6.12, 2.69, 34.19], [5.13, 0.3, 33.83], [6.12, 5.79, 33.49], [4.16, 4.27, 32.37], [5.14, 1.88, 32.02], [1.1, 3.42, 31.66], [6.13, 5.83, 30.53], [5.11, 3.44, 30.17], [6.13, 1.05, 29.84], [1.15, 3.5, 28.79], [5.18, 5.02, 28.34], [3.99, 2.64, 28.06], [6.06, 1.11, 27.02], [5.17, 6.56, 26.42], [5.71, 3.74, 26.29], [3.5, 10.93, 37.73], [2.06, 0.99, 37.53], [6.14, 10.43, 37.12], [4.12, 8.89, 36.03], [2.11, 2.65, 35.67], [1.1, 0.31, 35.28], [6.11, 10.56, 34.19], [5.12, 8.16, 33.83], [3.07, 1.85, 33.49], [1.11, 0.34, 32.37], [5.12, 9.74, 32.02], [7.19, 11.28, 31.66], [3.05, 1.9, 30.55], [5.11, 11.3, 30.17], [6.11, 8.89, 29.79], [7.19, 11.23, 28.78], [2.08, 1.1, 28.33], [4.3, 10.43, 27.95], [6.16, 9.08, 26.6], [1.89, 2.86, 26.47], [3.4, 0.38, 26.35]], "largest_force_eV_per_A": 0.018}, "run_times": ["structure search with the learned potential PET-MAD and D3 (143 atoms): 263 s on 16 vCPUs (AMD EPYC).", "r²SCAN+rVV10 potentials and edges of a bulk crystal in our DFT code (8 atoms): 9 s on 16 vCPUs (AMD EPYC).", "HSE06 band edges of a bulk crystal in our DFT code (8 atoms): 15 s on 16 vCPUs (AMD EPYC).", "r²SCAN+rVV10 relaxation of a slab in our DFT code, 3 runs (63 to 143 atoms): 141 to 768 s each on 16 vCPUs (Intel Xeon).", "r²SCAN+rVV10 single point of a slab in our DFT code, 3 runs (63 to 143 atoms): 78 to 563 s each on 16 vCPUs (Intel Xeon)."]}